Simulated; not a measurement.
{"property": "segregation of a dopant, solute or vacancy to a planar fault", "host": "ZnTe", "host_structure": "zinc-blende", "fault": "coherent twin boundary on (1 1 1)", "guest": "Cl on a site of Te, at a charge of +1", "series": ["Guests on sites of Te at the coherent twin boundary on (1 1 1) in zinc-blende ZnTe"], "definition": "A segregation energy is that of the cell with the guest at a site, less that with it at the reference, 8.4 Å from the fault's middle. A negative one means that the fault binds the guest. The twin is a rotated one, which keeps the crystal's polarity. The cell has a uniform background of opposite charge, and no free carriers. The record is for this charge alone, which needn't be the stable one. The fault is polar: in r²SCAN an electron's potential energy steps by −0.009 eV across it, as the height rises towards the cation face. So a positive guest lies 0.009 eV higher anywhere above the fault, until free carriers screen the step. Its energies are shifted to count from the crystal on the other side, with the repeated cell's own field taken out. Every method takes r²SCAN's step, so they agree more than they otherwise would.", "method": "r²SCAN, with plane waves and PAW, in a fixed periodic cell of 240 sites, in which the faults lie 18 Å apart and the guest 15.0 Å from its images. The learned potential PET-MAD, which knows no charge, relaxed 20 starts, with the guest or its neighbours pushed off each site. r²SCAN relaxed every atom, from each ideal site, and from six pushes of the guest or a neighbour, shaken and without symmetry. The plane waves faded out smoothly about a cutoff of 360 eV, with Gaussian smearing of 0.01 eV, and energies are taken to zero width. The k-mesh was 2×2×1, shifted off Γ. The DFT code's search for lower electronic states ran on each final structure, and included magnetic ones. HSE06 and PBEsol repeated the main sites as single points on r²SCAN's structures, at 390 and 390 eV. The structures were scaled by 0.992 for PBEsol, which brings the pure host to that functional's own volume. There is no spin–orbit coupling, and no vibration or temperature. Neighbours are listed out to 3.23 Å, or to 1.22 times the nearest one's distance if that is more.", "known_errors": "No segregation energy has been checked against a measurement. Wider or longer cells moved ten guests' energies by 0.003 eV (3%) on average, and at most by 0.019. A search with about three times the starts, and harder shakes, changed one of 32 cases drawn at random by over 0.01 eV: an interstitial H, by 0.08. None of those guests had a lone pair.", "segregation_energy_on_the_site_nearest_the_fault's_middle_eV": {"r2SCAN": -0.013, "HSE06": -0.011, "PBEsol": -0.014}, "agreement": "The methods agree on the sign. They span 0.003, or 24% of their mean size.", "sites": [{"height_ang": 1.33, "segregation_energy_eV": {"r2SCAN": -0.013, "HSE06": -0.011, "PBEsol": -0.014}, "r2SCAN": {"without_the_guest": {"stacking": "hexagonal", "neighbours_ang": "3 Zn at 2.649, 1 Zn at 2.657", "bader_charge_e": -0.61}, "neighbours_ang": "1 Zn at 2.591, 1 Zn at 2.600, 1 Zn at 2.622", "move_off_the_site_ang": 0.27, "bader_charge_e": -0.69, "gap_on_a_mesh_that_misses_the_band_edges_eV": 2.08}}, {"height_ang": -2.22, "segregation_energy_eV": {"r2SCAN": 0.002, "HSE06": 0.004, "PBEsol": 0.004}, "r2SCAN": {"without_the_guest": {"stacking": "cubic", "neighbours_ang": "4 Zn at 2.648", "bader_charge_e": -0.61}, "neighbours_ang": "2 Zn at 2.600, 1 Zn at 2.625", "move_off_the_site_ang": 0.25, "bader_charge_e": -0.69, "gap_on_a_mesh_that_misses_the_band_edges_eV": 2.06}}, {"height_ang": 4.86, "segregation_energy_eV": {"r2SCAN": 0.013}, "r2SCAN": {"without_the_guest": {"stacking": "cubic", "neighbours_ang": "4 Zn at 2.647", "bader_charge_e": -0.61}, "neighbours_ang": "3 Zn at 2.607", "move_off_the_site_ang": 0.24, "bader_charge_e": -0.69, "gap_on_a_mesh_that_misses_the_band_edges_eV": 2.07}}, {"height_ang": -5.75, "segregation_energy_eV": {"r2SCAN": 0.0}, "r2SCAN": {"without_the_guest": {"stacking": "cubic", "neighbours_ang": "4 Zn at 2.648", "bader_charge_e": -0.61}, "neighbours_ang": "2 Zn at 2.603, 1 Zn at 2.617", "move_off_the_site_ang": 0.24, "bader_charge_e": -0.69, "gap_on_a_mesh_that_misses_the_band_edges_eV": 2.08}}, {"height_ang": 8.39, "role": "the reference", "stands_at_eV": 0.009, "r2SCAN": {"without_the_guest": {"stacking": "cubic", "neighbours_ang": "4 Zn at 2.648", "bader_charge_e": -0.61}, "neighbours_ang": "1 Zn at 2.600, 1 Zn at 2.605, 1 Zn at 2.618", "move_off_the_site_ang": 0.24, "bader_charge_e": -0.69, "gap_on_a_mesh_that_misses_the_band_edges_eV": 2.08}}], "clean_fault_r2SCAN": {"energy_mJ_per_m2": 10.8, "expansion_along_the_normal_ang": 0.017, "volume_for_each_site_ang3": 28.6}, "perfect_crystal_r2SCAN": {"space_group": "F-43m (216)", "unstrained_cell_to_which_the_indices_refer": {"a_ang": 6.114, "b_ang": 6.114, "c_ang": 6.114, "alpha": 90.0, "beta": 90.0, "gamma": 90.0}, "bulk_modulus_at_fixed_shape_and_sites_GPa": 50, "unstrained_gap_eV": 1.8}, "structures_r2SCAN": {"about": "The atoms are those nearest the guest, in Å from it, with z along the fault's normal.", "cell_ang": [[12.97, -7.488, 0.0], [0.0, 14.977, 0.0], [0.0, 0.0, 35.335]], "at_a_height_of_1.33_ang": ["Cl 0.000 0.000 0.000", "Zn -1.994 1.352 0.952", "Zn 0.176 -2.412 0.955", "Zn 0.166 0.095 -2.615", "Zn 2.774 1.600 1.120", "Te -4.112 0.096 0.063", "Te -1.972 -3.611 0.063", "Te -1.964 1.373 -3.436", "Te 0.208 -2.389 -3.436", "Te -1.903 1.355 3.577", "Te 0.223 -2.329 3.578", "Te -1.905 3.833 0.070", "Te 2.369 -3.569 0.070", "Te 2.347 1.353 -3.400", "Te 2.381 1.373 3.653", "Te 2.368 3.915 0.063", "Te 4.576 0.091 0.063", "Zn -4.130 -2.386 0.991", "Zn -4.134 0.107 -2.596", "Zn -1.973 -3.636 -2.597"], "at_the_reference": ["Cl 0.000 0.000 0.000", "Zn -2.012 1.346 0.950", "Zn 0.160 -2.420 0.951", "Zn 0.152 0.088 -2.612", "Zn 2.735 1.579 1.113", "Te -1.985 -3.620 0.056", "Te -4.128 0.091 0.057", "Te -1.992 -1.150 -3.442", "Te -1.925 1.344 3.574", "Te 0.202 -2.339 3.574", "Te 2.346 -3.585 0.065", "Te -1.932 3.824 0.065", "Te 2.338 -1.131 -3.409", "Te 0.190 2.590 -3.410", "Te 2.358 1.361 3.648", "Te 2.351 3.899 0.056", "Te 4.552 0.087 0.056", "Zn -4.145 -2.393 0.976"]}, "run_times": ["r²SCAN relaxation of the perfect crystal, in the DFT code (2 atoms): 9 s on 8 vCPUs (AMD EPYC).", "r²SCAN relaxation of a fault, with single points of it and of the perfect crystal, in the DFT code, 2 runs (20 to 40 atoms): 104 to 826 s each on 16 vCPUs (Intel Xeon).", "a search of a guest's sites and forms on the learned potential PET-MAD (240 atoms): 59 s on 16 vCPUs (Intel Xeon).", "r²SCAN runs of the wide cell without a guest, in the DFT code, 2 runs (240 atoms): 45 to 395 s each on 16 vCPUs (AMD EPYC).", "r²SCAN relaxation and single point of a guest at one site, in the DFT code, 3 runs (240 atoms): 932 to 1,650 s each on 32 vCPUs (Intel Xeon).", "r²SCAN relaxation and single point of a guest at one site, in the DFT code, 26 runs (240 atoms): 717 to 3,200 s each on 16 vCPUs (AMD EPYC, Intel Xeon).", "r²SCAN relaxation and single point of a guest at one site, in the DFT code, 6 runs (240 atoms): 30 to 32 s each on one H100.", "HSE06 single points on r²SCAN's structures, in the DFT code (240 atoms): 156 s on one H100.", "PBEsol search for the perfect crystal's volume, in the DFT code (2 atoms): 5 s on 8 vCPUs (AMD EPYC).", "PBEsol single points on r²SCAN's structures, in the DFT code (240 atoms): 546 s on 16 vCPUs (Intel Xeon 6975P-C).", "PBEsol single points on r²SCAN's structures, in the DFT code, 2 runs (240 atoms): 16 s each on one H100."]}